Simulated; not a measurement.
{"series": "added HX (0.8 per nm², or 1/4 for each (1×1) cell of the unreconstructed face (a tetragonal cell, with twice the cubic one's area)), on bare tetragonal SrTiO₃(001), SrO-ended", "what_changes": "the halogen X", "about": "These values are gathered from the members' own records, and the series may have further members that aren't given here. A pair of members is compared in the methods that have both. The methods disagree on it if two put it in opposite orders, each by more than any stated margin, and it's otherwise too close to tell if one is within that margin. Signs are counted likewise. A percentage is null where the mean size is within the margin. Agreement between methods doesn't show that they're right.", "quantities": [{"quantity": "the mean energy of HX(g) → HX(surface, split or whole), in eV", "methods_and_checks": ["r²SCAN+rVV10, on the lowest structures that a search on learned potentials and DFT's relaxations found. A mean or a change counts from the starting surface. RPBE, rev-vdW-DF2 and HSE06 are single points on the r²SCAN+rVV10 structures and lattice, and of those only rev-vdW-DF2 has dispersion. The cell keeps the untreated lattice, so a modified layer can be strained. Energies have no zero-point, thermal or spin–orbit terms, and none is a barrier. These values haven't been checked against measurements."], "members": [{"member": "F", "note": "The added atoms lie on the surface, and break none of its back bonds. Still whole: 0 of the 1 HF.", "r²SCAN+rVV10": -2.32, "RPBE": -1.96, "rev-vdW-DF2": -2.17, "HSE06": -2.16}, {"member": "Cl", "note": "The added atoms lie on the surface, and break none of its back bonds. Still whole: 0 of the 1 HCl.", "r²SCAN+rVV10": -2.7, "RPBE": -2.27, "rev-vdW-DF2": -2.48, "HSE06": -2.58}, {"member": "Br", "note": "The added atoms lie on the surface, and break none of its back bonds. Still whole: 0 of the 1 HBr.", "r²SCAN+rVV10": -2.87, "RPBE": -2.42, "rev-vdW-DF2": -2.62, "HSE06": -2.74}], "agreement": {"margin": 0.03, "all methods": {"on_each_member's_sign": {"agree": 3, "disagree": 0}, "on_each_pair's_order": {"agree": 3, "disagree": 0}}, "RPBE against r²SCAN+rVV10": {"on_each_member's_sign": {"agree": 3, "disagree": 0}, "on_each_pair's_order": {"agree": 3, "disagree": 0}, "mean_difference": 0.413, "mean_absolute_difference_as_percent_of_the_mean_size": 15.7, "mean_absolute_difference_in_changes_between_members_as_percent_of_their_mean_size": 16.4}, "rev-vdW-DF2 against r²SCAN+rVV10": {"on_each_member's_sign": {"agree": 3, "disagree": 0}, "on_each_pair's_order": {"agree": 3, "disagree": 0}, "mean_difference": 0.207, "mean_absolute_difference_as_percent_of_the_mean_size": 7.9, "mean_absolute_difference_in_changes_between_members_as_percent_of_their_mean_size": 18.2}, "HSE06 against r²SCAN+rVV10": {"on_each_member's_sign": {"agree": 3, "disagree": 0}, "on_each_pair's_order": {"agree": 3, "disagree": 0}, "mean_difference": 0.137, "mean_absolute_difference_as_percent_of_the_mean_size": 5.2, "mean_absolute_difference_in_changes_between_members_as_percent_of_their_mean_size": 7.3}}}, {"quantity": "the rise of the vacuum level over the slab's inside, in eV", "methods_and_checks": ["r²SCAN+rVV10, on the lowest structures that a search on learned potentials and DFT's relaxations found. A mean or a change counts from the starting surface. RPBE, rev-vdW-DF2 and HSE06 are single points on the r²SCAN+rVV10 structures and lattice, and of those only rev-vdW-DF2 has dispersion. The cell keeps the untreated lattice, so a modified layer can be strained. Energies have no zero-point, thermal or spin–orbit terms, and none is a barrier. These values haven't been checked against measurements."], "members": [{"member": "F", "r²SCAN+rVV10": 0.54, "RPBE": 0.53, "rev-vdW-DF2": 0.51, "HSE06": 0.56}, {"member": "Cl", "r²SCAN+rVV10": 1.1, "RPBE": 1.08, "rev-vdW-DF2": 1.05, "HSE06": 1.14}, {"member": "Br", "r²SCAN+rVV10": 1.26, "RPBE": 1.23, "rev-vdW-DF2": 1.19, "HSE06": 1.29}], "agreement": {"margin": 0.03, "all methods": {"on_each_member's_sign": {"agree": 3, "disagree": 0}, "on_each_pair's_order": {"agree": 3, "disagree": 0}}, "RPBE against r²SCAN+rVV10": {"on_each_member's_sign": {"agree": 3, "disagree": 0}, "on_each_pair's_order": {"agree": 3, "disagree": 0}, "mean_difference": -0.02, "mean_absolute_difference_as_percent_of_the_mean_size": 2.1, "mean_absolute_difference_in_changes_between_members_as_percent_of_their_mean_size": 2.8}, "rev-vdW-DF2 against r²SCAN+rVV10": {"on_each_member's_sign": {"agree": 3, "disagree": 0}, "on_each_pair's_order": {"agree": 3, "disagree": 0}, "mean_difference": -0.05, "mean_absolute_difference_as_percent_of_the_mean_size": 5.2, "mean_absolute_difference_in_changes_between_members_as_percent_of_their_mean_size": 5.6}, "HSE06 against r²SCAN+rVV10": {"on_each_member's_sign": {"agree": 3, "disagree": 0}, "on_each_pair's_order": {"agree": 3, "disagree": 0}, "mean_difference": 0.03, "mean_absolute_difference_as_percent_of_the_mean_size": 3.1, "mean_absolute_difference_in_changes_between_members_as_percent_of_their_mean_size": 2.8}}}]}